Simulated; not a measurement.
{"series": "Adsorption of the chlorosilanes on GaN(0001), with NH₂ on three in four of the top Ga atoms and NH₃ on the rest", "what_changes": "the number of Cl", "about": "These values are gathered from the members' own records, and the series may have further members that aren't given here. A pair of members is compared in the methods that have both. The methods disagree on it if two put it in opposite orders, each by more than any stated margin, and it's otherwise too close to tell if one is within that margin. Signs are counted likewise. A percentage is null where the mean size is within the margin. Agreement between methods doesn't show that they're right.", "quantities": [{"quantity": "adsorption energy, in eV", "methods_and_checks": ["Plane-wave PAW DFT, with one adsorbate in a periodic slab's cell. A learned potential proposed the poses, r²SCAN+rVV10 relaxed the best, and the other functionals took its lowest structure, which they relaxed again on metals and left as it was elsewhere, so another form may be lower in them. Each value is for the lowest structure found in which the adsorbate stays whole, counted from the clean slab and the free adsorbate, and is negative for binding. A member that reacted in every start, or in effect in its lowest structure, is missing. Reactions weren't searched for and no barrier was calculated, so a member with no remark on a lower product may be only metastable too. Members can also differ in their cell, as each one's coverage shows, and unlike surfaces in their slab's thickness and in how fully they're ended."], "members": [{"member": "SiH4", "note": "1.0 per nm²; no bond to the surface; its class is unchecked against measurements", "r²SCAN+rVV10": -0.23, "rev-vdW-DF2": -0.19, "RPBE-D3": -0.21, "HSE06-D3": -0.26, "ωB97M-V": -0.25}, {"member": "SiH2Cl2", "note": "1.0 per nm²; no bond to the surface; its class is unchecked against measurements", "r²SCAN+rVV10": -0.38, "rev-vdW-DF2": -0.32, "RPBE-D3": -0.36, "HSE06-D3": -0.43, "ωB97M-V": -0.42}, {"member": "SiHCl3", "note": "1.0 per nm²; no bond to the surface; its class is unchecked against measurements", "r²SCAN+rVV10": -0.4, "rev-vdW-DF2": -0.33, "RPBE-D3": -0.36, "HSE06-D3": -0.45, "ωB97M-V": -0.43}, {"member": "SiCl4", "note": "1.0 per nm²; no bond to the surface; the search also met a lower product of a reaction, at -1.59 eV in r²SCAN+rVV10; its class is unchecked against measurements", "r²SCAN+rVV10": -0.41, "rev-vdW-DF2": -0.34, "RPBE-D3": -0.37, "HSE06-D3": -0.47, "ωB97M-V": -0.45}], "agreement": {"margin": 0.05, "all methods": {"on_each_member's_sign": {"agree": 4, "disagree": 0}, "on_each_pair's_order": {"agree": 3, "disagree": 0, "too_close_to_tell": 3}}, "rev-vdW-DF2 against r²SCAN+rVV10": {"on_each_member's_sign": {"agree": 4, "disagree": 0}, "on_each_pair's_order": {"agree": 3, "disagree": 0, "too_close_to_tell": 3}, "mean_difference": 0.06, "mean_absolute_difference_as_percent_of_the_mean_size": 16.9, "mean_absolute_difference_in_changes_between_members_as_percent_of_their_mean_size": 17.9}, "RPBE-D3 against r²SCAN+rVV10": {"on_each_member's_sign": {"agree": 4, "disagree": 0}, "on_each_pair's_order": {"agree": 3, "disagree": 0, "too_close_to_tell": 3}, "mean_difference": 0.03, "mean_absolute_difference_as_percent_of_the_mean_size": 8.5, "mean_absolute_difference_in_changes_between_members_as_percent_of_their_mean_size": 14.3}, "HSE06-D3 against r²SCAN+rVV10": {"on_each_member's_sign": {"agree": 4, "disagree": 0}, "on_each_pair's_order": {"agree": 3, "disagree": 0, "too_close_to_tell": 3}, "mean_difference": -0.0475, "mean_absolute_difference_as_percent_of_the_mean_size": 13.4, "mean_absolute_difference_in_changes_between_members_as_percent_of_their_mean_size": 16.1}, "ωB97M-V against r²SCAN+rVV10": {"on_each_member's_sign": {"agree": 4, "disagree": 0}, "on_each_pair's_order": {"agree": 3, "disagree": 0, "too_close_to_tell": 3}, "mean_difference": -0.0325, "mean_absolute_difference_as_percent_of_the_mean_size": 9.2, "mean_absolute_difference_in_changes_between_members_as_percent_of_their_mean_size": 12.5}}}]}